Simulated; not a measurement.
{"formula": "Ba7Ga(BO3)6", "space_group": "R-3", "property": "phonon spectrum", "method": {"name": "harmonic phonons by finite displacements in r²SCAN", "program": "The DFT code for the forces and phonopy 4.13 for the interpolation, with our own scripts for the force constants and sums", "known_error": "In our tests on crystals that r²SCAN makes magnetic metals, the highest optical frequency at Γ, without any longitudinal shift, was typically 4% from the measured one and at worst 19% (12 crystals), but it gave a stable ferromagnet (hcp Co) a large imaginary mode in two programs."}, "notes": ["The force constants are from frozen waves at 4 distinct wavevectors, on a superlattice that is at least 16 Å across.", "The electrons are smeared by 0.15 eV, which weakens any anomaly that comes from the Fermi surface.", "The sums over the modes are given whether or not the crystal survives to each temperature, and leave out anharmonicity, thermal expansion, the electrons' part and the spins' part.", "The k-points can move a metal's low modes far: in our tests a denser mesh raised one by half in one metal, and made a large imaginary one real in another.", "The spectrum is that of this magnetic state, and weak moments that the real metal lacks could hide an instability.", "An instability that the Fermi surface causes between the calculated wavevectors could be missed, as could a weak one to a uniform strain.", "The Debye temperature is that of a Debye spectrum with the same mean frequency, and can lie far from the usual one, which rests on the sound waves.", "The dispersion's lines are in the reciprocal axes of the conventional cell, and run from Γ up to the wave that doubles the primitive cell. A point with * is interpolated, which is least sure for the lowest branches, and can make a real mode imaginary. Only the lowest and the highest modes are listed, and … stands for the rest.", "Wavevectors q are in the reciprocal axes of the conventional cell. After ≡ comes the shortest equivalent one.", "The remaining notes are on the crystal's structure and ground state.", "Without a U, r²SCAN can turn an insulating oxide or halide with moments into a metal.", "r²SCAN can give a metal moments that are too large, or that the real one lacks, and can choose the wrong order."], "caution": "Some of these results are doubtful; see the notes after them.", "values": {"has_imaginary_modes": false, "highest_frequency_cm-1": 1252, "optical_frequencies_at_gamma_cm-1": [63, 64, 64, 67, 73, 73, 78, 78, 84, 86, 94, 94, 97, 99, 107, 107, 114, 114, 132, 143, 143, 153, 153, 156, 160, 160, 174, 177, 178, 186, 186, 189, 189, 202, 203, 203, 225, 225, 227, 227, 233, 249, 249, 249, 264, 264, 264, 267, 267, 270, 282, 282, 300, 300, 305, 311, 325, 535, 538, 540, 540, 540, 540, 551, 557, 557, 561, 561, 570, 740, 740, 743, 751, 751, 758, 848, 848, 849, 879, 879, 928, 1155, 1155, 1168, 1184, 1184, 1213, 1233, 1237, 1237, 1237, 1237, 1240], "frequencies_at_zone_boundary_cm-1": {"q = (1/2, 0, 1/2)": [43, 48, 49, 56, 59, 62, 63, 67, 73, 75, 82, 84, 86, 88, 93, 94, 101, 102, 109, 112, 114, 132, 140, 146, 147, 156, 160, 163, 164, 172, 173, 180, 182, 184, 190, 199, 201, 201, 202, 222, 225, 229, 231, 237, 250, 253, 256, 258, 260, 263, 268, 268, 275, 278, 281, 284, 294, 296, 307, 328, 535, 536, 536, 540, 542, 542, 548, 555, 558, 558, 563, 571, 739, 741, 743, 750, 754, 755, 850, 859, 864, 879, 882, 907, 1155, 1157, 1171, 1178, 1182, 1220, 1229, 1230, 1234, 1238, 1241, 1244], "q = (0, 1/2, 1) ≡ (1/2, 1/2, 0)": [45, 48, 49, 53, 56, 62, 68, 70, 72, 73, 79, 83, 83, 89, 89, 92, 98, 103, 107, 110, 120, 129, 143, 143, 148, 152, 158, 164, 166, 171, 177, 181, 182, 189, 192, 196, 197, 202, 205, 225, 225, 230, 231, 237, 247, 251, 257, 259, 262, 263, 264, 272, 275, 277, 281, 284, 296, 301, 306, 324, 534, 535, 538, 542, 542, 543, 548, 552, 554, 560, 566, 569, 740, 740, 743, 751, 754, 754, 851, 853, 856, 877, 894, 909, 1154, 1157, 1168, 1174, 1183, 1224, 1226, 1228, 1230, 1242, 1244, 1250], "q = (0, 0, 3/2) ≡ (0, 1, 1/2)": [48, 48, 51, 51, 60, 64, 70, 72, 72, 75, 75, 78, 86, 86, 87, 87, 98, 100, 100, 116, 121, 132, 140, 140, 148, 148, 162, 162, 162, 164, 181, 181, 187, 187, 193, 195, 199, 199, 208, 227, 227, 227, 227, 233, 246, 253, 254, 254, 265, 265, 273, 273, 275, 275, 285, 292, 301, 301, 309, 316, 536, 536, 536, 536, 542, 545, 546, 546, 559, 559, 569, 571, 739, 739, 745, 751, 751, 756, 853, 854, 854, 887, 887, 906, 1157, 1157, 1170, 1175, 1175, 1223, 1228, 1228, 1241, 1241, 1241, 1243]}, "dispersion_cm-1": {"(ζ, 0, 0)": {"ζ = 0": [0, 0, 0, 63, 64, 64, 67, 73, 73, 78, 78, 84, 86, 94, 94, 97, 99, 107, 107, 114, 114, 132, 143, 143, "…", 1184, 1184, 1213, 1233, 1237, 1237, 1237, 1237, 1240], "ζ = 3/4*": [46, 48, 50, 56, 61, 63, 67, 68, 70, 73, 75, 81, 84, 87, 91, "…", 1229, 1231, 1242, 1243, 1251], "ζ = 3/2": [45, 48, 49, 53, 56, 62, 68, 70, 72, 73, 79, 83, 83, 89, 89, "…", 1228, 1230, 1242, 1244, 1250]}, "(ζ, ζ, 0)": {"ζ = 0": [0, 0, 0, 63, 64, 64, 67, 73, 73, 78, 78, 84, 86, 94, 94, 97, 99, 107, 107, 114, 114, 132, 143, 143, "…", 1184, 1184, 1213, 1233, 1237, 1237, 1237, 1237, 1240], "ζ = 1/3*": [35, 38, 51, 56, 62, 64, 66, 69, 71, 75, 80, 82, 85, 88, 93, "…", 1230, 1232, 1241, 1243, 1248], "ζ = 1/2": [45, 48, 49, 53, 56, 62, 68, 70, 72, 73, 79, 83, 83, 89, 89, "…", 1228, 1230, 1242, 1244, 1250]}, "(0, 0, ζ)": {"ζ = 0": [0, 0, 0, 63, 64, 64, 67, 73, 73, 78, 78, 84, 86, 94, 94, 97, 99, 107, 107, 114, 114, 132, 143, 143, "…", 1184, 1184, 1213, 1233, 1237, 1237, 1237, 1237, 1240], "ζ = 3/4*": [47, 47, 55, 56, 56, 60, 60, 64, 68, 80, 81, 81, 86, 88, 88, 98, 98, 100, 112, 112, 115, 133, "…", 1225, 1226, 1226, 1230, 1243, 1243, 1246], "ζ = 3/2": [48, 48, 51, 51, 60, 64, 70, 72, 72, 75, 75, 78, 86, 86, 87, 87, 98, 99, 99, 116, 121, 132, "…", 1223, 1228, 1228, 1241, 1241, 1241, 1243]}}, "density_of_states": {"bin_width_cm-1": 100, "percent_of_modes": [18, 21, 22, 2, 0, 12, 0, 6, 5, 1, 0, 5, 7]}, "mean_frequency_cm-1": 428, "mean_frequency_by_element_cm-1": {"Ba": 93, "Ga": 192, "B": 852, "O": 430}, "debye_temperature_of_the_mean_frequency_K": 821, "widest_gap_cm-1": 226, "branch_groups": [{"branches": 21, "range_cm-1": [0, 121], "kinetic_energy_percent": {"Ba": 87}}, {"branches": 18, "range_cm-1": [129, 208], "kinetic_energy_percent": {"O": 74, "Ba": 10}}, {"branches": 5, "range_cm-1": [222, 238], "kinetic_energy_percent": {"O": 78}}, {"branches": 16, "range_cm-1": [246, 328], "kinetic_energy_percent": {"O": 84}}, {"branches": 12, "range_cm-1": [534, 571], "kinetic_energy_percent": {"O": 89, "B": 11}}, {"branches": 6, "range_cm-1": [739, 758], "kinetic_energy_percent": {"B": 80, "O": 20}}, {"branches": 3, "range_cm-1": [847, 868], "kinetic_energy_percent": {"O": 98}}, {"branches": 2, "range_cm-1": [877, 894], "kinetic_energy_percent": {"O": 100}}, {"branches": 1, "range_cm-1": [902, 928], "kinetic_energy_percent": {"O": 99}}, {"branches": 2, "range_cm-1": [1154, 1157], "kinetic_energy_percent": {"B": 70, "O": 30}}, {"branches": 3, "range_cm-1": [1168, 1184], "kinetic_energy_percent": {"B": 70, "O": 30}}, {"branches": 7, "range_cm-1": [1213, 1252], "kinetic_energy_percent": {"B": 72, "O": 28}}], "zero_point_energy_meV_per_atom": 79.6, "vibrational_free_energy_meV_per_atom": {"50 K": 79, "100 K": 77, "200 K": 64, "298 K": 44, "600 K": -50, "1000 K": -227}, "vibrational_entropy_J_per_K_mol_atoms": {"50 K": 2.6, "100 K": 7.5, "200 K": 16.0, "298 K": 22.5, "600 K": 36.5, "1000 K": 48.2}, "isochoric_heat_capacity_J_per_K_mol_atoms": {"50 K": 4.7, "100 K": 9.7, "200 K": 14.8, "298 K": 17.7, "600 K": 21.9, "1000 K": 23.7}, "isochoric_specific_heat_at_298_K_J_per_g_K": 0.409, "mean_on_site_force_constant_N_per_m": {"Ba": 88, "Ga": 181, "B": 556, "O": 264}, "rms_displacement_along_one_axis_at_298_K_Å": {"Ba": 0.103, "Ga": 0.083, "B": 0.091, "O": 0.109}, "rms_displacement_along_one_axis_at_0_K_Å": {"Ba": 0.04, "Ga": 0.04, "B": 0.055, "O": 0.063}, "rms_displacement_by_axis_at_298_K_Å": {"Ba": {"c": 0.101, "perpendicular to c": 0.104}, "Ga": {"c": 0.081, "perpendicular to c": 0.084}, "B": {"c": 0.087, "perpendicular to c": 0.093}, "O": {"c": 0.103, "perpendicular to c": 0.112}}}, "structure": {"cell": {"a": 13.039, "c": 9.58}, "sites": [["Ba", "3a", 0, 0, 0], ["Ba", "18f", 0.042, 0.4711, 0.2999], ["Ga", "3b", 0, 0, 0.5], ["B", "18f", 0.0582, 0.19, 0.2551], ["O", "18f", 0.0069, 0.2529, 0.2062], ["O", "18f", 0.0359, 0.1463, 0.3913], ["O", "18f", 0.0388, 0.8647, 0.1728]], "relaxed_in": "r²SCAN", "starting_structure": "a guess, made by putting other elements into another crystal's structure, and relaxing or resizing it with learned potentials"}, "ground_state": {"method": "r²SCAN", "program": "dft", "energy_above_hull_meV_per_atom": 11, "magnetic_order": "ferromagnetic", "kind_of_order_is_decided_in_this_method": false}, "notes_on_the_results": {"notes": ["The zone's boundary is listed only where a wave doubles the cell. The softest mode there has 76% of its kinetic energy on Ba and 15% on O. Ba moves furthest.", "It's calculated as a metal, without LO–TO splitting, so if the real crystal has a gap, the top of each band of modes may be too low.", "The forces are those of its calculated ferromagnetic order at 0 K.", "The remaining notes are on the crystal's structure and ground state.", "The magnetic order is undecided, since the lowest states are too close to rank with confidence.", "The ground state's Fermi level lies less than 0.1 eV below a gap of about 4.8 eV, with 1 hole between them for every 32 atoms. A functional without exact exchange, or a high symmetry, can spread out a carrier that the real crystal traps."]}, "run_times": {"this_property": ["r²SCAN single point, 150 runs (spin-polarised): from 33 s (32 atoms, 128 k-points) to 4.4 min (64 atoms, 64 k-points) on 16 vCPUs, summing to 5.7 h.", "phonopy, phonon spectrum and thermal properties from given force constants (32 atoms): 3 s on 4 vCPUs (AMD EPYC).", "phonopy, phonon density of states from given force constants (32 atoms): 2 s on 4 vCPUs (AMD EPYC).", "phonopy, phonon dispersion from given force constants (32 atoms): 2 s on 4 vCPUs (AMD EPYC).", "Together these used 91 vCPU-hours."]}}